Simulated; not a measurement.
{"material": "I4/mmm Bi₂O₂Te(101) on R-3m RbHoS₂(11-20)", "family": "junctions of semiconductors and insulators", "design": {"substrate": "RbHoS2", "film": "Bi2O2Te", "fit": 1}, "method": "One abrupt interface between two stoichiometric slabs in vacuum, at 0 K, with the film strained to the substrate. Indices are on the axes of each space group's standard setting. Each crystal was relaxed beforehand in r²SCAN+rVV10 in VASP. The learned potential PET-MAD ranked its faces and endings, and with D3 chose the arrangement, and but for magnetic metals and some other magnets set the film's thinning and inner displacements and each slab's far face, which DFT holds as they are. r²SCAN+rVV10 in our DFT code (PAW, 480 eV, dipole correction) relaxed up to 6 Å on each side of the interface, and the same atoms of each slab alone, for up to three pairs of endings. The values are those of the pair with the highest work of separation less the cost of its two cuts, which is the potential's less what the bare slabs gain in DFT. Band edges are those of the unstrained bulk crystals in HSE06, plus any spin–orbit shift, lined up by the atoms' potentials in each slab's middle, and followed to the interface along any field there. The spin–orbit shifts of Bi₂O₂Te are HSE06's own, on that build. They're how far the whole zone's edges move, against the mean potential, when the coupling is turned on. The spin–orbit shifts of RbHoS₂ are from r²SCAN in VASP. A bare slab's levels follow its field only until a band edge reaches the Fermi level, but the dipole follows it all the way, as the joined cell's levels do.", "check_against_measurements": {"summary": "The valence offsets were compared with published measurements on 103 pairs, whatever face was measured, and the conduction offsets on 40, many of them derived from measured gaps. They were 0.91 and 0.93 eV off (root mean square). Half of the valence offsets were within 0.38 eV, but 19 missed by over 1 eV, and the worst by 3.9 eV. Sorted afterwards, those with a face that is said to be made neutral by a partly filled plane, or with a warning of a field, did no better than predicting no change, and those with a gap of over 6 eV were about 1.2 eV off. The work and the dipole are unchecked. About a fifth of the library was added after this comparison: most of its magnets, ordered alloys and semimetals, every crystal of over 24 atoms, and those with Pr, Nd or a noble gas.", "properties": {"valence offset": {"bar": "missed, with a mean error in a change of 0.92 eV, against a bar of 0.35 and 1.76 for predicting no change", "least_change_taken_as_resolved": "0.95 eV"}, "conduction offset": {"bar": "missed, with a mean error in a change of 0.70 eV, against a bar of 0.35 and 1.42 for predicting no change", "least_change_taken_as_resolved": "0.95 eV"}}}, "known_limit": "Where our DFT code holds a lanthanide's 4f shell in the core, it uses pslibrary's PAW files with an added f projector. That projector was set by agreement with VASP, so a repeat in VASP isn't wholly independent. Our DFT code often warns that a k-mesh, which is shifted off Γ, lacks the crystal's symmetry. For 107 bulk crystals with that warning, the HSE06 gaps were within 0.1 eV of VASP's. Its effect on the slabs is untested.", "warnings": ["The 4f electrons of Ho are held in the core, as for a trivalent atom, by pslibrary's PAW files with an added f projector that was set by agreement with VASP.", "Nothing tests how far the two crystals would react in time, or whether this interface could be grown. Other faces, endings or oxygen contents can give very different values."], "caution": "Some of these results are doubtful; see the notes after them.", "substrate": {"formula": "RbHoS2", "space_group": "R-3m", "lattice_lengths_A": [4.022, 4.022, 22.815], "face": "(11-20)", "cells_in_the_ending": 1, "outer_planes_before_relaxing": "RbHoS₂, RbHoS₂ at 2.0 Å", "on_the_relaxed_bare_face": "each element's outermost atom lies at a depth of 0.0 Å for Rb, 0.3 Å for S and 0.7 Å for Ho", "hse06_gap_eV": 3.16, "r2scan_rvv10_gap_without_spin_orbit_coupling_eV": 2.62, "spin_orbit_coupling_included": true, "bare_ionisation_energy_eV": 5.22, "bare_electron_affinity_eV": 2.07}, "film": {"formula": "Bi2O2Te", "space_group": "I4/mmm", "lattice_lengths_A": [3.98, 3.98, 12.696], "face": "(101)", "cells_in_the_ending": 1, "outer_planes_before_relaxing": "Bi, O at 0.4 Å, Te at 1.3 Å, O at 2.3 Å", "on_the_relaxed_bare_face": "each element's outermost atom lies at a depth of 0.0 Å for Bi, 0.3 Å for O and 0.9 Å for Te", "note": "The lattice lengths are the unstrained crystal's, and the bare levels the strained film's.", "hse06_gap_eV": 0.1, "r2scan_rvv10_gap_without_spin_orbit_coupling_eV": 0.18, "spin_orbit_coupling_included": true, "bare_ionisation_energy_eV": null, "bare_electron_affinity_eV": null}, "fit": "2 cells of Bi₂O₂Te(101) on 1 of RbHoS₂(11-20), with [1-1-1] along [1-100], in 53.0 Å² and 96 atoms; the film is strained by +0.4% and −0.3% in the plane and +0.2% along its normal", "values": {"valence_offset_eV": 0.66, "conduction_offset_eV": -2.4, "work_of_separation_J_per_m2": 0.7, "shortest_distance_across_A": 2.23, "interface_dipole_eV": -0.35, "alignment": "straddling (type I), with the lower conduction edge in Bi₂O₂Te and the higher valence edge in Bi₂O₂Te"}, "standard_errors": {}, "definitions": {"valence_offset_eV": "The film's valence edge less the substrate's.", "conduction_offset_eV": "The film's conduction edge less the substrate's.", "work_of_separation_J_per_m2": "The energy to part the interface into two relaxed slabs, with the film still strained.", "shortest_distance_across_A": "The shortest distance between an atom of the substrate and one of the film.", "interface_dipole_eV": "How far joining raises the film's levels against the substrate's, from where a common vacuum level puts them."}, "search": ["the learned potential PET-MAD, with D3's dispersion, relaxed 32 placings, and has a work of separation of 0.72 J/m² for this one", "RbHoS₂ ends, before relaxing and in one cell of its face, in RbHoS₂, RbHoS₂ at 2.0 Å", "Bi₂O₂Te ends, before relaxing and in one cell of its face, in Bi, O at 0.4 Å, Te at 1.3 Å, O at 2.3 Å", "the potential has no spin, and was given Y in place of Ho"], "other_endings": [], "bonding": "shortest distance across 2.23 Å (O–Ho, the film's atom first); contacts within 1.17 times their covalent radii and 0.7 Å of both atoms' shortest: O–Ho 1.9 per nm² at 2.23 Å, Bi–S 1.9 per nm² at 2.61 Å, O–Rb 1.9 per nm² at 2.90 Å, Te–Rb 1.9 per nm² at 3.50 Å", "structure": {"cell_A": [[6.967, 0.0, 0.0], [2.322, 7.605, 0.0], [0.0, 0.0, 53.76]], "symbols": "Rb Ho S S Rb Ho S S Rb Ho S S Rb Ho S S Rb Ho S S Rb Ho S S Rb Ho S S Rb Ho S S Rb Ho S S Bi O Te O Bi Bi O Te O Bi Bi O Te O Bi Bi O Te O Bi Bi O Te O Bi Bi O Te O Bi Bi O Te O Bi Bi O Te O Bi Bi O Te O Bi Bi O Te O Bi Bi O Te O Bi Bi O Te O Bi", "substrate_atoms": 36, "positions_from_the_learned_potential_A": [[0.0, 0.0, 6.75], [4.65, 3.81, 7.45], [2.49, 2.4, 7.04], [6.8, 5.21, 7.04], [3.48, 0.0, 9.01], [1.16, 3.8, 8.97], [5.86, 2.25, 9.15], [3.43, 5.36, 9.15], [2.33, 7.6, 11.16], [4.65, 3.8, 11.2], [2.33, 2.35, 11.12], [6.96, 5.26, 11.12], [3.48, 0.0, 13.17], [8.13, 3.8, 13.17], [5.81, 2.34, 13.17], [3.48, 5.27, 13.17], [6.97, 0.0, 15.18], [4.64, 3.8, 15.18], [2.32, 2.34, 15.18], [6.97, 5.27, 15.18], [3.48, 0.0, 17.19], [8.13, 3.8, 17.19], [5.81, 2.34, 17.19], [3.48, 5.27, 17.19], [2.36, 7.55, 19.3], [4.65, 3.81, 19.22], [2.32, 2.34, 19.2], [6.96, 5.27, 19.21], [3.49, 0.03, 21.16], [1.17, 3.78, 21.29], [5.84, 2.23, 21.19], [3.49, 5.24, 21.31], [4.13, 7.07, 24.2], [4.61, 3.49, 23.12], [2.26, 2.37, 23.24], [6.74, 5.31, 23.13], [4.08, 5.3, 47.01], [5.76, 6.86, 46.75], [1.37, 4.02, 46.08], [4.81, 5.07, 44.96], [6.5, 6.63, 44.73], [3.11, 5.61, 43.42], [4.85, 7.13, 43.1], [7.2, 4.35, 42.18], [3.73, 5.39, 41.23], [5.44, 6.98, 40.84], [2.05, 5.88, 39.69], [3.74, 7.46, 39.32], [6.06, 4.69, 38.37], [2.59, 5.73, 37.42], [4.29, 7.32, 37.04], [7.87, 6.22, 35.89], [1.43, 4.0, 35.51], [4.91, 5.04, 34.57], [8.41, 6.07, 33.61], [1.99, 3.86, 33.23], [6.73, 6.56, 32.08], [7.26, 4.34, 31.71], [3.78, 5.35, 30.75], [7.25, 6.42, 29.76], [7.75, 4.21, 29.42], [5.61, 6.88, 28.07], [6.05, 4.59, 27.95], [2.67, 5.64, 26.99], [6.28, 6.62, 26.05], [7.03, 4.56, 25.64], [2.92, 1.5, 47.01], [4.6, 3.05, 46.75], [0.21, 0.22, 46.08], [3.65, 1.27, 44.96], [5.34, 2.83, 44.73], [1.95, 1.8, 43.42], [3.68, 3.33, 43.1], [6.04, 0.55, 42.18], [2.57, 1.59, 41.23], [4.28, 3.18, 40.84], [0.89, 2.07, 39.69], [2.58, 3.66, 39.32], [4.9, 0.89, 38.37], [1.42, 1.93, 37.42], [3.13, 3.52, 37.04], [6.71, 2.41, 35.89], [0.27, 0.19, 35.51], [3.75, 1.23, 34.57], [7.25, 2.27, 33.61], [0.83, 0.05, 33.23], [5.57, 2.75, 32.08], [6.1, 0.53, 31.71], [2.6, 1.55, 30.74], [6.06, 2.6, 29.85], [6.67, 0.37, 29.4], [4.33, 3.26, 28.54], [4.95, 1.02, 27.78], [1.33, 1.8, 26.98], [5.31, 2.97, 25.17], [5.71, 0.9, 25.78]], "relaxed_positions_A": [[0.0, 0.0, 6.75], [4.65, 3.81, 7.45], [2.49, 2.4, 7.04], [6.8, 5.21, 7.04], [3.48, 0.0, 9.01], [1.16, 3.8, 8.97], [5.86, 2.25, 9.15], [3.43, 5.36, 9.15], [2.33, 7.6, 11.16], [4.65, 3.8, 11.2], [2.33, 2.35, 11.12], [6.96, 5.26, 11.12], [3.48, 0.0, 13.17], [8.13, 3.8, 13.17], [5.81, 2.34, 13.17], [3.48, 5.27, 13.17], [6.97, 0.0, 15.18], [4.64, 3.8, 15.18], [2.32, 2.34, 15.18], [6.97, 5.27, 15.18], [3.48, 0.0, 17.19], [8.13, 3.8, 17.19], [5.81, 2.34, 17.19], [3.48, 5.27, 17.19], [2.35, 7.56, 19.28], [4.66, 3.81, 19.18], [2.33, 2.35, 19.19], [6.97, 5.25, 19.21], [3.49, 0.03, 21.12], [1.2, 3.77, 21.24], [5.85, 2.24, 21.17], [3.5, 5.24, 21.28], [4.11, 7.09, 24.12], [4.63, 3.51, 23.05], [2.28, 2.41, 23.22], [6.75, 5.33, 23.09], [4.05, 5.31, 46.97], [5.73, 6.87, 46.71], [1.34, 4.03, 46.03], [4.78, 5.08, 44.92], [6.47, 6.65, 44.69], [3.08, 5.62, 43.38], [4.82, 7.15, 43.06], [7.17, 4.37, 42.14], [3.7, 5.41, 41.18], [5.41, 6.99, 40.8], [2.02, 5.89, 39.65], [3.71, 7.47, 39.28], [6.03, 4.71, 38.33], [2.56, 5.75, 37.38], [4.26, 7.33, 37.0], [7.84, 6.23, 35.84], [1.4, 4.01, 35.47], [4.88, 5.05, 34.53], [8.38, 6.09, 33.57], [1.96, 3.87, 33.19], [6.7, 6.57, 32.04], [7.23, 4.35, 31.67], [3.75, 5.36, 30.7], [7.24, 6.43, 29.73], [7.74, 4.23, 29.37], [5.59, 6.89, 28.0], [6.04, 4.61, 27.92], [2.62, 5.67, 26.95], [6.28, 6.62, 25.99], [7.02, 4.55, 25.56], [2.89, 1.51, 46.97], [4.57, 3.07, 46.71], [0.18, 0.23, 46.03], [3.62, 1.28, 44.92], [5.31, 2.84, 44.69], [1.92, 1.82, 43.38], [3.65, 3.34, 43.06], [6.01, 0.57, 42.14], [2.54, 1.6, 41.18], [4.25, 3.19, 40.8], [0.86, 2.09, 39.65], [2.55, 3.67, 39.28], [4.87, 0.91, 38.33], [1.39, 1.94, 37.38], [3.1, 3.53, 37.0], [6.68, 2.43, 35.84], [0.24, 0.21, 35.47], [3.72, 1.25, 34.53], [7.22, 2.28, 33.57], [0.8, 0.07, 33.19], [5.54, 2.77, 32.04], [6.07, 0.55, 31.67], [2.56, 1.56, 30.7], [6.02, 2.61, 29.81], [6.66, 0.39, 29.36], [4.34, 3.26, 28.45], [4.93, 1.03, 27.72], [1.32, 1.82, 26.95], [5.3, 2.98, 25.11], [5.67, 0.89, 25.71]], "largest_force_eV_per_A": 0.047}, "notes_on_the_results": {"warnings": ["Spin–orbit coupling may close or invert Bi₂O₂Te's gap, so its edges may be out by a few tenths of an eV.", "The joined cell has rearranged, moving an atom of Rb in RbHoS₂ by 2.1 Å, and another search could end elsewhere.", "The comparison with measurements had no search of the whole zone, and took every spin–orbit shift from r²SCAN, so it doesn't test how the edges of Bi₂O₂Te are found here."], "why_null": "Values of bare_ionisation_energy_eV and bare_electron_affinity_eV that aren't known to be sound are left out."}, "run_times": ["structure search with the learned potential PET-MAD and D3 (96 atoms): 189 s on 16 vCPUs (AMD EPYC).", "r²SCAN+rVV10 potentials and edges of a bulk crystal in our DFT code, 2 runs (4 to 5 atoms): 5 s each on 16 vCPUs (AMD EPYC, Intel Xeon).", "HSE06 band edges of a bulk crystal in our DFT code (4 atoms): 28 s on 16 vCPUs (Intel Xeon).", "HSE06 band edges of a bulk crystal in our DFT code (5 atoms): 6 s on 16 vCPUs (AMD EPYC).", "r²SCAN+rVV10 relaxation of a slab in our DFT code, 3 runs (36 to 96 atoms): 67 to 259 s each on 16 vCPUs (AMD EPYC, Intel Xeon).", "r²SCAN+rVV10 single point of a slab in our DFT code, 3 runs (36 to 96 atoms): 28 to 126 s each on 16 vCPUs (AMD EPYC).", "HSE06 band edges of RbHoS₂, at listed points and over the zone, in our DFT code (4 atoms): 12 s on 16 vCPUs (Intel Xeon).", "HSE06 band edges of Bi₂O₂Te, at listed points and over the zone, in our DFT code (5 atoms): 12 s on 16 vCPUs (AMD EPYC).", "HSE06 band edges of Bi₂O₂Te over the zone, without and with spin–orbit coupling, each started from r²SCAN, in our DFT code (5 atoms): 234 s on 16 vCPUs (Intel Xeon)."]}